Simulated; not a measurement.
{"series": "A film of wurtzite Al₀.₆₇Sc₀.₃₃N (0001), 8 cation planes thick, at the polar bulk's lattice, between two like electrodes, polarised upwards, with one N vacancy in the layer of cation plane 7", "what_changes": "both electrodes", "about": "These values are gathered from the members' own records, and the series may have further members that aren't given here. A pair of members is compared in the methods that have both. The methods disagree on it if two put it in opposite orders, each by more than any stated margin, and it's otherwise too close to tell if one is within that margin. Signs are counted likewise. A percentage is null where the mean size is within the margin. Agreement between methods doesn't show that they're right.", "quantities": [{"quantity": "the energy to make the defect, in eV, against half of N₂", "methods_and_checks": ["Each is a shorted, periodic stack at 0 K, relaxed in r²SCAN+rVV10 in VASP from one domain, with interfaces that the learned potential PET-MAD proposed. The other methods are single points on that structure. The electrodes are strained onto the film, by amounts and in cells that can differ between members. An alloy is one ordered arrangement. A stack with an electrode of pure Fe, Co or Ni has collinear spin, and any other has no spin, even if it's magnetic. A defect can trade electrons with the electrodes, and a charged one is then a sheet of charge, which can cost more than a dilute one would. These energies have no measured values to be checked against. Faces of nearly the same energy can have very different barriers, and the search can miss a lower one. Between HfO₂, Hf₀.₅Zr₀.₅O₂ and ZrO₂ on one electrode, beyond the usual shift between those films, 30% of the barriers differed by over 0.25 eV (14% of their mean), and the worst by 2.5 eV, which can reverse the change on switching. So such a difference may come from the face that was found, and not from the film or electrode."], "members": [{"member": "Al(111)", "note": "There is one in 55 Å², and the emptied site is 14.5 Å above the bottom cation plane. Its cell has 55 Å², with an electrode strained by up to 1%. It has doubts on a distorted electrode.", "r²SCAN+rVV10": 4.71, "PBEsol": 4.2, "LDA": 4.66, "RPBE": 3.67}, {"member": "Mo(110)", "note": "There is one in 83 Å², and the emptied site is 14.5 Å above the bottom cation plane. Its cell has 83 Å², with an electrode strained by up to 4%. It has doubts on a distorted electrode.", "r²SCAN+rVV10": 4.43, "PBEsol": 3.94, "LDA": 4.39, "RPBE": 3.37}, {"member": "Pt(111)", "note": "There is one in 55 Å², and the emptied site is 14.5 Å above the bottom cation plane. Its cell has 55 Å², with an electrode strained by up to 2%.", "r²SCAN+rVV10": 3.79, "PBEsol": 3.37, "LDA": 3.8, "RPBE": 2.86}, {"member": "Ti-ended TiN(111)", "note": "There is one in 55 Å², and the emptied site is 14.6 Å above the bottom cation plane. Its cell has 55 Å², with an electrode strained by up to 6%.", "r²SCAN+rVV10": 4.42, "PBEsol": 3.91, "LDA": 4.37, "RPBE": 3.35}], "agreement": {"margin": 0.05, "all methods": {"on_each_member's_sign": {"agree": 4, "disagree": 0}, "on_each_pair's_order": {"agree": 5, "disagree": 0, "too_close_to_tell": 1}}, "PBEsol against r²SCAN+rVV10": {"on_each_member's_sign": {"agree": 4, "disagree": 0}, "on_each_pair's_order": {"agree": 5, "disagree": 0, "too_close_to_tell": 1}, "mean_difference": -0.482, "mean_absolute_difference_as_percent_of_the_mean_size": 11.1, "mean_absolute_difference_in_changes_between_members_as_percent_of_their_mean_size": 10.5}, "LDA against r²SCAN+rVV10": {"on_each_member's_sign": {"agree": 4, "disagree": 0}, "on_each_pair's_order": {"agree": 5, "disagree": 0, "too_close_to_tell": 1}, "mean_difference": -0.0325, "mean_absolute_difference_as_percent_of_the_mean_size": 0.9, "mean_absolute_difference_in_changes_between_members_as_percent_of_their_mean_size": 6.9}, "RPBE against r²SCAN+rVV10": {"on_each_member's_sign": {"agree": 4, "disagree": 0}, "on_each_pair's_order": {"agree": 5, "disagree": 0, "too_close_to_tell": 1}, "mean_difference": -1.02, "mean_absolute_difference_as_percent_of_the_mean_size": 23.6, "mean_absolute_difference_in_changes_between_members_as_percent_of_their_mean_size": 15.9}}}]}